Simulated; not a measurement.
{"formula": "K4Cm2(CO3)3F4", "space_group": "C2", "property": "magnetic ground state among collinear orders", "method": {"name": "r²SCAN", "program": "dft", "known_error": "On compounds of Ce, Yb and the actinides in our tests, it told rightly whether a magnet has a net moment or is an antiferromagnet in 29 of 41, and gave moments to 30 of 43 that have no magnetic order."}, "notes": ["The moments are spins alone, and a site's is that within a sphere whose radius is about 0.4 of its atom's shortest bond.", "The values with spin–orbit coupling rest on a further run, with no atom moved and the spins started along c. All the others leave it out.", "Nearly all the compounds of Cm from which the hull is built are copies of like elements' compounds, so a missing competing phase is likelier than usual.", "The gap in r²SCAN is typically 20 to 30% too narrow, by our tests.", "With spin–orbit coupling a gap in r²SCAN is usually too narrow, so it needn't be nearer the real one than the gap without."], "caution": "Some of these results are doubtful; see the notes after them.", "structure": {"cell": {"a": 10.482, "b": 9.08, "c": 7.035, "beta": 102.3}, "sites": [["K", "2a", 0, 0, 0], ["K", "2b", 0, 0.1555, 0.5], ["K", "4c", 0.1841, 0.6871, 0.8843], ["Cm", "4c", 0.1455, 0.4965, 0.3547], ["C", "2a", 0, 0.351, 0], ["C", "4c", 0.155, 0.822, 0.3721], ["O", "2a", 0, 0.4928, 0], ["O", "4c", 0.0703, 0.2817, 0.1447], ["O", "4c", 0.0795, 0.7469, 0.2381], ["O", "4c", 0.1523, 0.9617, 0.3778], ["O", "4c", 0.2373, 0.7503, 0.5045], ["F", "4c", 0.0844, 0.4726, 0.6544], ["F", "4c", 0.1951, 0.0115, 0.82]], "relaxed_in": "r²SCAN", "starting_structure": "a guess, made by putting other elements into another crystal's structure, with its cell estimated from like compounds, by learned potentials and a fit to DFT's volumes"}, "values": {"magnetic_order": "antiferromagnetic", "kind_of_order_is_decided_in_this_method": true, "net_moment_μB_per_formula_unit": 0.0, "site_moments_μB": {"Cm": [6.37, -6.37]}, "with_spin_orbit": {"sizes_of_spin_moments_μB": {"Cm": 6.19}}, "without_it_on_the_same_k_points": {"sizes_of_spin_moments_μB": {"Cm": 6.37}}, "list_of_orders": [{"order": "spins opposed in none of the Cm–Cm pairs at 4.02 Å and all at 5.26 Å", "energy_meV_per_magnetic_atom": -1.0}, {"order": "the ground state's order (spins opposed in all of the Cm–Cm pairs at 4.02 Å and all at 5.26 Å)", "energy_meV_per_magnetic_atom": -1.0}, {"order": "spins opposed in none of the Cm–Cm pairs at 4.02 Å and 2/3 at 5.26 Å", "energy_meV_per_magnetic_atom": -0.7}, {"order": "spins opposed in all of the Cm–Cm pairs at 4.02 Å and 2/3 at 5.26 Å", "energy_meV_per_magnetic_atom": -0.7}, {"order": "parallel spins", "energy_meV_per_magnetic_atom": 0}]}, "ground_state": {"method": "r²SCAN", "program": "dft", "energy_above_hull_meV_per_atom": 0}, "notes_on_the_results": {"notes": ["By their coarse meshes of k-points, the list's energies can be several meV off.", "Spins are opposed in all of the Cm–Cm pairs at 4.02 Å and in all at 5.26 Å. The spins form alternating (1 1 −1) layers, 2.2 to 3.0 Å apart. The pairs that O bridges at over 140° are Cm–O–Cm at 5.26 Å (174 to 179°), all opposed.", "This is the lowest state found from eight collinear starts. The list's distances and energies, per Cm, are from rougher runs with fewer k-points, on the structure relaxed from parallel spins. With the full k-points, and relaxed only where that promised a gain, this state lies 1.0 meV per Cm below parallel spins. Relaxing this order promised next to no gain, so its structure is the one to which the parallel start relaxed. The list leaves out further states, from −0.3 up."]}}